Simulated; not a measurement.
{"property": "local vibrational modes of a defect", "host": "α-Al₂O₃", "formula": "Al2O3", "defect": "Ge on a site of Al paired with N on a site of O", "symbol": "Ge_Al–N_O", "charge": "0", "space_group_of_the_host": "R-3c", "series": ["Local modes of N on a site of O paired with another defect, in α-Al₂O₃", "Local modes of Ge_Al–N_O in α-Al₂O₃, by charge", "Local modes of Ge_Al–N_O(0) across hosts"], "method": "Every value is calculated by DFT, and not measured, in the plane-wave PAW program VASP 6.6.1, and is in the meta-GGA r²SCAN unless it's under another method's name. The cell has 80 sites, on the lattice of r²SCAN in our DFT code, with one mean-value k-point, a cutoff of 500 eV and the PAW files Al, Ge_d, N_GW_new and O_GW_new. Each run began with a rough one in PBEsol. The form and spin that it starts from were the lowest at this charge in HSE06, in a search of many sites, shapes and spins in our DFT code, on an earlier build, in which this charge is stable for some Fermi levels. That leaves out states whose carrier spreads into the host's bands. Such a search misses a lower form in about 4% of cases. r²SCAN relaxed that start, and moved the light atom (N#1) by ±0.02 Å along three axes. The other force constants began as the perfect supercell's in r²SCAN, with guessed springs for new bonds. Those that a local mode needs were then calculated, by further moves along it, until at least 95% of it lay along calculated moves. That analysis is by our own code. To compare methods, the screened hybrid HSE06 and the GGAs PBEsol and RPBE were each set to relax the defect in that cell, and to move it there along the highest of those modes, up to three (only the highest of a degenerate set), allowing for a small change in their shape. All keep that one lattice. Each method's own would change its values. There is no dispersion term, spin–orbit coupling, temperature or zero-point expansion of the lattice.", "lab_check": "For modes of heavier atoms, r²SCAN passed a check against 45 measured lines in semiconductors, with none in an oxide. It found no mode for one. Its harmonic values of the rest were 2.0% off on average and 9% at worst, and its changes between defects in one host were 8% off, with the right sign in 269 of the 270 that were over 3%. HSE06 was about 2% off, and PBEsol and RPBE 3 to 4% too low. Over both H and heavier atoms, 45 isotope shifts were 4.6% off. Most of the measured lines were read in abstracts, reviews and tables, and no mode in a gap of the host's bands was among them.", "known_error": "In 95 defects in oxides, nitrides and other crystals with wide gaps, a cell of about twice this size changed local modes by 0.5% on average and 2.6% at most, but for one that relaxed otherwise. A 2×2×2 k-mesh changed those of about 120 defects by 0.2% on average and 3% at most. Harder PAW files at 950 eV changed 115 defects' modes by 0.5% on average and 7% at most. Moving every atom changed three defects' by at most 0.2%. A mode near a band's edge can count as local in one cell and not in another, and one can be missed if it's weakly localised, above all in a gap, or if it lies mostly on a displaced neighbour. Under 1,000 cm⁻¹ HSE06's values, which come from its forces, are now and then rough. ", "definitions": "A local mode here lies outside the perfect crystal's phonon bands (over 1% above their top, or in a gap and 2.5% clear of them), and has at least 30% of its kinetic energy on the light atoms and their neighbours. The defect's other atoms may have modes of their own, which are given apart, and only where they were calculated and lie over 2% above the bands. The point group is that of the atoms within about 3 Å of the defect, to 0.05 Å. Modes that it makes degenerate are given as one, at their mean, since the cell's shape and its k-points can split them, and can lower the point group too. Wavenumbers are harmonic unless they're called anharmonic, and are for each element's commonest isotope. Whether a mode shows in infrared absorption or Raman scattering isn't calculated. A light atom's force constants and own wavenumbers are with every other atom held, along its three principal axes, and aren't lines of a spectrum. Its quartiles are those of the wavenumbers among which its kinetic energy along that axis is shared once all atoms move. Inside the host's bands these are rough, since they rest mostly on the perfect crystal's force constants, and are no sharp lines. A small v is a vacancy.", "structure_in_r²SCAN": {"shape": "One Ge lies on a 6-fold site of Al, with 1 N at 1.79 Å and 5 O at 1.87 to 2.04 Å. One N lies on a 4-fold site of O, with 1 Ge at 1.79 Å and 3 Al at 1.85 to 1.93 Å. Those two atoms are 1.79 Å apart.", "point_group": "C1", "atoms_Å": {"N#1": "0.000 0.000 0.000", "Ge#2": "-1.612 0.115 -0.762", "Al#3": "0.705 1.492 0.839", "Al#4": "0.720 -1.240 -1.292", "Al#5": "0.687 -1.228 1.323"}, "largest_force_left_eV/Å": 0.008}, "electrons_in_r²SCAN": {"net_spin_μB": 0, "least_gap_within_one_spin_at_the_k_point_eV": 5.56, "energies_of_other_net_spins_above_it_unrelaxed_eV": {"2 μB": 5.77}}, "top_of_the_host's_phonon_bands_in_r²SCAN": "877 cm⁻¹, from the force constants of a perfect cell of 190 sites. Those lack the long-range field of the longest longitudinal optical waves, which may lie higher, or in a gap. Without that field a gap among the optical bands can also close, and a mode in it then isn't listed.", "local_modes": [{"r²SCAN_wavenumber_cm⁻¹": 943, "degeneracy": 1, "lies": "8% above the host's phonon bands", "shares_of_its_kinetic_energy": {"N#1": 0.81, "Ge#2": 0.03, "Al#3": 0.03}, "moves_for_a_longest_of_1": {"N#1": "0.76 0.19 0.62", "Ge#2": "-0.08 0.00 -0.04", "Al#3": "-0.07 -0.09 -0.08", "Al#4": "-0.03 -0.02 -0.04", "Al#5": "-0.05 0.01 -0.05"}, "changes_of_bonds_with_those_moves": {"N#1–Ge#2": 1.03, "N#1–Al#3": -0.86, "N#1–Al#4": 0.28, "N#1–Al#5": -0.64}, "direction_of_N#1's_move": "52° from the c axis", "isotopes_in_r²SCAN": [{"change": "¹⁵N in place of ¹⁴N at N#1", "wavenumber_cm⁻¹": 918, "shift_cm⁻¹": -25.2}], "by_method_cm⁻¹": {"r²SCAN": 943, "HSE06": 945, "PBEsol": 925, "RPBE": 934}, "methods'_range_as_%_of_their_mean": 2.1}], "light_atoms_in_r²SCAN": [{"atom": "N#1", "neighbours_Å": {"Ge#2": 1.786, "Al#3": 1.851, "Al#4": 1.929, "Al#5": 1.931}, "principal_axes": [{"axis": "-0.78 -0.15 -0.61", "force_constant_eV/Å²": 40.0, "own_wavenumber_cm⁻¹": 881, "quartiles_cm⁻¹": [940, 940, 940]}, {"axis": "-0.32 0.93 0.18", "force_constant_eV/Å²": 28.5, "own_wavenumber_cm⁻¹": 744, "quartiles_cm⁻¹": [680, 790, 850]}, {"axis": "0.54 0.33 -0.77", "force_constant_eV/Å²": 15.6, "own_wavenumber_cm⁻¹": 551, "quartiles_cm⁻¹": [460, 550, 640]}]}], "bonds_by_method_Å": {"N#1–Ge#2": {"r²SCAN": 1.786, "HSE06": 1.784, "PBEsol": 1.786, "RPBE": 1.787}}, "host_crystal": {"primitive_cell_Å": ["-4.7596 0.0000 0.0000", "2.3798 -4.1219 0.0000", "-2.3798 1.3740 4.3321"], "supercell_matrices": {"80 sites": [[-2, -2, 0], [-2, 0, 0], [0, 0, -2]]}}, "run_times": ["r²SCAN relaxation, force constants and local modes, in VASP, in the small cell (80 atoms): 1,121 s on 16 vCPUs (AMD EPYC).", "HSE06 relaxation and displacements, in VASP, in the small cell (80 atoms): 1,368 s on 16 vCPUs (AMD EPYC).", "PBEsol relaxation and displacements, in VASP, in the small cell (80 atoms): 271 s on 16 vCPUs (AMD EPYC).", "RPBE relaxation and displacements, in VASP, in the small cell (80 atoms): 248 s on 16 vCPUs (Intel Xeon).", "r²SCAN single point at another spin, in VASP, in the small cell (80 atoms): 103 s on 16 vCPUs (AMD EPYC)."]}